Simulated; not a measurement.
{"formula": "Sr2Ni3Ge2", "space_group": "Pmma", "property": "Bader charges", "method": {"name": "r²SCAN, with Bader's analysis of the density", "program": "our DFT code", "known_error": "In our tests on over 100 crystals, our DFT code's and VASP's mean charges of an element differed by 0.01 e in the median, and by about 0.3 e at most, in perchlorates, where our DFT code's match a calculation with all the electrons."}, "notes": ["Sites are numbered by element in the order of the structure's list, and are given only where an element's atoms differ by 0.05 e or more.", "A Bader charge is not an oxidation state: in a salt it's usually smaller, and in an alloy it also counts how the atoms share the space.", "Our own script averages the atoms' charges, and gives any maximum of the density on a bond between two like atoms of a non-metal or metalloid to those atoms.", "Electrons between the atoms, as in an electride, count as an atom's unless the density has a maximum there."], "values": {"mean_charges_e": {"Sr": 1.29, "Ni": -0.37, "Ge": -0.74}, "charges_of_unlike_sites_e": {"Sr1": 1.33, "Sr2": 1.26, "Ni1": -0.22, "Ni2": -0.44, "Ge1": -0.52, "Ge2": -0.97}, "mean_basin_volumes_Å3": {"Sr": 20.2, "Ni": 15.7, "Ge": 25.0}}, "structure": {"cell": {"a": 9.317, "b": 4.034, "c": 7.316}, "sites": [["Sr", "2a", 0, 0, 0], ["Sr", "2f", 0.25, 0.5, 0.3211], ["Ni", "2e", 0.25, 0, 0.6708], ["Ni", "4j", 0.0754, 0.5, 0.643], ["Ge", "2c", 0, 0, 0.5], ["Ge", "2f", 0.25, 0.5, 0.87]], "relaxed_in": "r²SCAN", "starting_structure": "a guess, made by putting other elements into another crystal's structure, and relaxing or resizing it with learned potentials"}, "ground_state": {"method": "r²SCAN", "program": "our DFT code", "energy_above_hull_meV_per_atom": 41, "magnetic_order": "none"}, "run_times": {"this_property": ["Our DFT code, r²SCAN single point with Bader charges (14 atoms, 360 k-points): 17 s on 16 vCPUs (AMD EPYC)."]}}